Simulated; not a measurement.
{"film": "amorphous In–Ga–Zn oxide (In:Ga:Zn = 1:1:2)", "defect": "an added N₂ molecule", "series": "N₂ molecules in amorphous In–Ga–Zn oxide (In:Ga:Zn = 1:1:2), from site to site", "method": "Plane-wave PAW DFT in our DFT code, at the one k-point (¼, ¼, ¼) and at the film's own fixed lattice. r²SCAN found the structures, with the middle of a smooth cutoff at 330 eV in the searches and then at 540 eV. HSE06, DD-PBE0 and HISS are single points at those structures, at 510 eV. DD-PBE0 has 1/ε∞ = 0.28 of exact exchange, by the film's calculated ε∞, and HISS is a double range-separated hybrid. An even number of electrons was relaxed without spin, and then tested for a lower magnetic state in r²SCAN, but not in the hybrids. \"HSE06, relaxed\" is no single point, but has each structure converged again in HSE06. At each charge DFT relaxed starting structures about the site. Where a first round of those gave a form of the wanted sort, with an even number of electrons, a learned potential proposed more. The lowest form of that sort was taken, which needn't be the lowest in the cell. Where hops were searched, it then settled, step by step, into any lower minimum that it reaches with its charge kept, either over less than 0.2 eV or, if that minimum is no hop away, by a way no higher than its lowest hop. The film wasn't annealed about it. Only whole, neutral N₂ was searched. The first starts lay within about 3.5 Å of the chosen O, and were followed wherever they relaxed to. No dispersion correction was added, which would lower a molecule's energy in the film. Its turning and rattling are treated as harmonic vibrations, which is crude in a wide void. A hop moves the defect by over 1.5 Å, or changes which anions are bonded to each other. It keeps its charge all the way, and in r²SCAN has a barrier back of at least 0.15 eV. Ways on which the charge leaves for a band weren't aimed at, and don't count. A hop may only cross the void that it's in, and leaving that can take several times as much, so the lowest doesn't show how mobile it is. It starts beside its cell's widest void, so the barriers to leaving that are probably higher than those between narrower places. A hop's barrier is r²SCAN's highest saddle over the start, with no zero-point energy or correction for images. Where it has several, those within 0.1 eV of that one were tested too, and some lower ones, as where its prefactor is large. Its rate adds the waiting time over any of them that lengthens the wait by a quarter or more in some method. An untested one may still be the slowest. A rate is along that one way, and counts no time in any minimum but the start. A hop's end may fall further. A single hop may be undone, so these aren't the activation energies of diffusion. Climbing-image nudged elastic bands (NEBs) ran towards the likeliest neighbouring minima. A saddle was sought at each hump, and any that converged was relaxed down both sides, until saddles, or NEBs with no hump, joined the two ends, or a few rounds had run. The lowest hops found are given, with each sort of end in turn. Rates are from harmonic transition-state theory with quantum modes and no thermal expansion, times Skodje and Truhlar's tunnelling factor for a parabolic barrier. A prefactor is one saddle's rate divided by exp(−barrier/kT), so it includes the zero-point energy, which the barrier leaves out. Every method's rate has r²SCAN's prefactor, in which any other mode within 15 cm⁻¹ of zero counts as 15. The modes are the whole cell's, at the lower cutoff. Structures and charges are r²SCAN's. A way that was still unjoined after a few rounds of NEBs was dropped, unless those put it under every joined hop, in which case more were run. In, Ga and Zn count as bonded to O, F or N within 2.65, 2.35 and 2.5 Å, and to Cl within 0.35 more. Two anions are bonded within 2.1 Å, or 2.3 with Cl. A metal's count of O leaves out an added O₂. Its bond to O is broken or made if it passes that length by 0.15 Å on both sides.", "film's_making": "The film is modelled by 8 cubic, periodic and stoichiometric cells of 162 atoms, with no surface and no hydrogen of their own. A learned potential cooled each from a melt, at 30 K/ps from 1,900 to 700 K, at no pressure. Most compositions were cooled more slowly, but those like this one then tend to crystallise. r²SCAN relaxed the cells to zero pressure, though a cube keeps a shear stress of about 1 GPa, and aged them: it put a vacancy (neutral, and +2) or a proton at each O, or a hydride beside each metal atom, relaxed, undid that and relaxed again, and kept any form that was over 0.04 eV lower with no O–O or metal–metal bond. A wider search can still find lower ones. A sputtered or ALD film isn't made so, and its structure may differ.", "known_errors": "At 14 sites of seven such defects in two compositions, r²SCAN's search was repeated with about twice the starts and paths. Two, of F and Cl in an O's place, found lower starts and hadn't ended. Of the others' 14 lowest barriers, eight stayed within 0.05 eV, and six fell, by 3 to 23%, so a lower hop is often missed. Converged again in cells four times as large, in r²SCAN at the lower cutoff, 13 barriers moved by 0.06 eV (root mean square; 4% of their mean), and one of them by about 20%. Another, which moves 26 atoms, didn't converge there. At the same structures, 94 r²SCAN barriers, none of them O₂'s, differed in VASP by 0.05 eV (root mean square; 4% of their mean), and the oxide ion's by 9%. Against the RPA at the same structures, 131 barriers of F, Cl, N₂ and the oxide ion differed by 8% in r²SCAN, 4% in HSE06, 5% in DD-PBE0 and 14% in HISS (root mean squares, over their mean of 1.3 eV). These defects' prefactors weren't tested, and nor was the harmonic approximation.", "lab_check": "We know of no measured barrier or rate that is surely this defect's, so these values are unchecked.", "cell": {"atoms": "In18 Ga18 Zn36 O90", "side_Å": 12.8, "film's_density_g/cm³": 5.67}, "site": "cell 6, site 84, an O that was chosen beside its cell's widest void", "charges": [{"charge": "0", "start": {"it_is": "an N₂ molecule", "bonds": ["N–N at 1.097 Å"], "its_anions": [{"atom": "N", "its_metals_(and_how_many_O_each_has)": "none", "Bader_charge_e": -0.03}, {"atom": "N", "its_metals_(and_how_many_O_each_has)": "none", "Bader_charge_e": -0.06}]}, "search": "12 relaxations at neighbouring places, 13 NEBs and 9 saddles, some of which may be the same", "hops": [{"hop": "N₂ moves to another place", "its_move_Å": 6.4, "saddles_on_the_way": 3, "film's_change": {"furthest_move": "N by 6.61 Å", "move_over_0.5_Å": "2 N", "bonds_broken": "1 Zn–O", "bonds_made": "1 Zn–O"}, "saddle": {"its_unstable_mode_moves_most": "N", "bonds": ["N–N at 1.099 Å"], "its_anions": [{"atom": "N", "its_metals_(and_how_many_O_each_has)": "none", "Bader_charge_e": -0.07}, {"atom": "N", "its_metals_(and_how_many_O_each_has)": "Zn at 2.41 Å (4 O)", "Bader_charge_e": -0.05}], "atoms_within_3.5_Å_of_the_moving_N_xyz": "N 0.00 0.00 0.00; N -0.26 -1.05 -0.22; Zn 0.99 -0.29 2.31; O 1.20 -0.42 -2.21; O 2.25 -0.84 0.97; Ga 2.32 -0.83 -0.87; O -2.19 1.41 -0.48; Zn -2.56 -0.55 -0.71; O -2.38 -0.93 1.11; In -1.66 1.73 1.45; O 0.08 1.42 2.52; O -1.90 -0.99 -2.45; O -0.30 -1.71 2.97", "imaginary_wavenumber_cm⁻¹": 74}, "end": {"it_is": "an N₂ molecule", "bonds": ["N–N at 1.096 Å"], "its_anions": [{"atom": "N", "its_metals_(and_how_many_O_each_has)": "Zn at 2.48 Å (4 O)", "Bader_charge_e": -0.09}, {"atom": "N", "its_metals_(and_how_many_O_each_has)": "none", "Bader_charge_e": -0.01}]}, "end_over_the_start_eV": {"r²SCAN": 0.55, "HSE06": 0.56, "DD-PBE0": 0.55, "HISS": 0.54, "HSE06, relaxed": 0.56}, "barrier_eV": {"r²SCAN": 2.76, "HSE06": 2.88, "DD-PBE0": 2.86, "HISS": 2.85, "HSE06, relaxed": 2.86}, "barrier's_range_across_methods": {"eV": 0.12, "percent_of_their_mean": 4}, "zero-point_change_eV": 0.05, "rates": {"100 °C": {"prefactor_THz": 2.1, "log10_of_the_rate_per_second": {"r²SCAN": -24.9, "HSE06": -26.6, "DD-PBE0": -26.3, "HISS": -26.2, "HSE06, relaxed": -26.4}, "range_in_decades": 1.6}, "250 °C": {"prefactor_THz": 2.6, "log10_of_the_rate_per_second": {"r²SCAN": -14.2, "HSE06": -15.3, "DD-PBE0": -15.1, "HISS": -15.1, "HSE06, relaxed": -15.2}, "range_in_decades": 1.2}, "400 °C": {"prefactor_THz": 2.8, "log10_of_the_rate_per_second": {"r²SCAN": -8.2, "HSE06": -9.1, "DD-PBE0": -9.0, "HISS": -8.9, "HSE06, relaxed": -9.0}, "range_in_decades": 0.9}}}], "barriers_of_the_other_hops_that_were_found,_in_r²SCAN_at_the_lower_cutoff_eV": [3.31, 3.36]}], "note_on_the_runs": "A run of rough relaxations has up to four, with the time of all and the steps of the longest.", "run_times": ["rough r²SCAN relaxations of a search, in our DFT code, 3 runs (164 atoms): 557 to 1,271 s each on 4 vCPUs (AMD EPYC, Intel Xeon).", "rough r²SCAN bands, with their saddles and descents, in our DFT code, 13 runs (164 atoms): 415 to 9,366 s each on 4 vCPUs (AMD EPYC, Intel Xeon).", "r²SCAN saddle search and single point, in our DFT code (164 atoms): 305 s on 8 vCPUs (AMD EPYC).", "single points in HSE06, DD-PBE0, HISS, with the search for lower states, in our DFT code, 2 runs (164 atoms): 54 to 63 s each on one H100.", "HSE06 saddle search and single point, in our DFT code (164 atoms): 41 s on one H100.", "r²SCAN relaxation and single point, in our DFT code (164 atoms): 729 s on 8 vCPUs (Intel Xeon).", "HSE06 relaxation and single point, in our DFT code (164 atoms): 23 s on one H100.", "the whole cell's rough r²SCAN force constants, by finite differences, in our DFT code, 2 runs (164 atoms): 192 to 200 s each on one H100."]}